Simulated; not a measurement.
{"material": "Pbam Ti₉Se₂(100) on R-3m RbLuS₂(0001)", "family": "metals on semiconductors and insulators", "design": {"substrate": "RbLuS2", "film": "Ti9Se2", "fit": 1}, "method": "One abrupt interface between two stoichiometric slabs in vacuum, at 0 K, with the film strained to the substrate. Indices are on the axes of each space group's standard setting. Each crystal was relaxed beforehand in r²SCAN+rVV10 in VASP. The learned potential PET-MAD ranked its faces and endings, and with D3 chose the arrangement, and but for magnetic metals and some other magnets set the film's thinning and inner displacements and each slab's far face, which DFT holds as they are. r²SCAN+rVV10 in our DFT code (PAW, 480 eV, dipole correction) relaxed up to 6 Å on each side of the interface, and the same atoms of each slab alone, for up to three pairs of endings. The values are those of the pair with the highest work of separation less the cost of its two cuts, which is the potential's less what the bare slabs gain in DFT. Band edges are those of the unstrained bulk crystals in HSE06, plus any spin–orbit shift from r²SCAN in VASP, lined up by the atoms' potentials in each slab's middle, and followed to the interface along any field there.", "check_against_measurements": {"summary": "The barriers were compared with published measurements on 249 pairs, whatever face was measured and with a pair's two barriers related by its measured gap, and were 0.45 eV off for electrons and 0.53 for holes (root mean square), with the largest misses on wide gaps. Their differences between two substrates under one metal beat predicting none, though for electrons only narrowly without the gaps of over 5 eV, but those between two metals on one substrate didn't: they were 0.44 eV off against 0.38, though 70% of those measured at 0.2 eV or more had the right sign. The works were compared with those of 62 pairs, mostly from liquid drops on ceramics or glass and then raised by 28% (the median by which the solid metals' calculated surface energies exceed their liquids' measured surface tensions), and were 0.76 J/m² too high on average, most of all on nitrides, SiC and diamond, and their differences were worse than predicting none (1.04 against 0.54 J/m²). The dipole is unchecked. Where two metals' barriers were calculated to differ by 0.65 eV or more, the measured difference was typically a third of that, so a ranking of metals is the calculation's, and may not hold in real contacts. The 25 electron barriers that were calculated at 0.6 eV or less, with 1.5 eV or more for holes, were 0.5 eV too low on average. About a fifth of the library was added after this comparison: most of its magnets, ordered alloys and semimetals, every crystal of over 24 atoms, and those with Pr, Nd or a noble gas. Eleven electron barriers with those metals, seven of them Cr's, were then 0.77 eV off, or 0.43 without Cr on BN, which was 2.2 eV too low. Three more were stopped unfinished.", "properties": {"electron barrier": {"bar": "missed, with an error in a change of substrate of 0.63 eV, against a bar of 0.40 and 1.31 for predicting no change", "least_change_taken_as_resolved": "0.65 eV"}, "hole barrier": {"bar": "missed, with an error in a change of substrate of 0.80 eV, against a bar of 0.40 and 1.71 for predicting no change", "least_change_taken_as_resolved": "0.8 eV"}}, "failed": {"a barrier's change between two metals on one substrate": "an error of 0.44 eV, against a bar of 0.40 and 0.38 for predicting no change", "work of separation": "an error in a change of 1.04 J/m², against a bar of 0.45 and 0.54 for predicting no change"}}, "known_limit": "Against measurements of liquid metals on crystals with a gap, this method's works of separation did worse than predicting no change. They are those of ideal, clean faces, and can be many times the measured ones, above all on diamond, SiC and nitrides. Where our DFT code holds a lanthanide's 4f shell in the core, it uses pslibrary's PAW files with an added f projector. That projector was set by agreement with VASP, so a repeat in VASP isn't wholly independent.", "warnings": ["The 4f electrons of Lu are held in the core, as for a trivalent atom, by pslibrary's PAW files with an added f projector that was set by agreement with VASP.", "Nothing tests how far the two crystals would react in time, or whether this interface could be grown. Other faces, endings or oxygen contents can give very different values."], "caution": "Some of these results are doubtful; see the notes after them.", "substrate": {"formula": "RbLuS2", "space_group": "R-3m", "lattice_lengths_A": [3.949, 3.949, 22.801], "face": "(0001)", "cells_in_the_ending": 2, "outer_planes_before_relaxing": "Rb, S₂ at 2.4 Å", "on_the_relaxed_bare_face": "each element's outermost atom lies at a depth of 0.0 Å for Rb, 2.0 Å for S and 3.5 Å for Lu", "hse06_gap_eV": 3.23, "r2scan_rvv10_gap_without_spin_orbit_coupling_eV": 2.69, "spin_orbit_coupling_included": true, "bare_ionisation_energy_eV": 1.86, "bare_electron_affinity_eV": -1.38}, "film": {"formula": "Ti9Se2", "space_group": "Pbam", "lattice_lengths_A": [6.796, 15.381, 3.469], "face": "(100)", "cells_in_the_ending": 1, "outer_planes_before_relaxing": "Ti, TiSe₂ at 0.7 Å, Ti₂ at 1.4 Å, Ti₂ at 2.2 Å (the cut goes through a plane of Ti₂, and leaves it partly filled, with Ti)", "on_the_relaxed_bare_face": "each element's outermost atom lies at a depth of 0.0 Å for Ti and 0.4 Å for Se", "note": "The lattice lengths are the unstrained crystal's, and the bare levels the strained film's.", "bare_work_function_eV": 3.93}, "fit": "2 cells of Ti₉Se₂(100) on 8 of RbLuS₂(0001), with [001] along [1-100], in 108.0 Å² and 184 atoms; the film is strained by +2.7% and −1.4% in the plane and −0.2% along its normal", "values": {"electron_barrier_eV": 2.97, "hole_barrier_eV": 0.26, "work_of_separation_J_per_m2": 0.29, "shortest_distance_across_A": 3.33, "interface_dipole_eV": 2.34}, "standard_errors": {"electron_barrier_eV": 0.2, "hole_barrier_eV": 0.2, "interface_dipole_eV": 0.2}, "definitions": {"electron_barrier_eV": "The substrate's conduction edge less the Fermi level.", "hole_barrier_eV": "The Fermi level less the substrate's valence edge.", "work_of_separation_J_per_m2": "The energy to part the interface into two relaxed slabs, with the film still strained.", "shortest_distance_across_A": "The shortest distance between an atom of the substrate and one of the film.", "interface_dipole_eV": "How far joining raises the film's levels against the substrate's, from where a common vacuum level puts them.", "standard_errors": "Rough allowances for tied endings, a field in a slab, charge in r²SCAN's bands or a semimetal's gap on the k-mesh. They aren't statistical, and leave out the method's own error."}, "search": ["the learned potential PET-MAD, with D3's dispersion, relaxed 48 placings of 3 pairs of endings, and has a work of separation of 0.45 J/m² for this one", "RbLuS₂(0001) is made neutral by a partly filled outer plane, and ends, before relaxing and in 2 cells of its face, in Rb, S₂ at 2.4 Å", "Ti₉Se₂ ends, before relaxing and in one cell of its face, in Ti, TiSe₂ at 0.7 Å, Ti₂ at 1.4 Å, Ti₂ at 2.2 Å (the cut goes through a plane of Ti₂, and leaves it partly filled, with Ti)"], "other_endings": ["in the same DFT with Ti₉Se₂ ending in Ti, Ti₂ at 0.8 Å, Ti₂ at 1.2 Å, Ti₂ at 2.0 Å (the cut goes through a plane of Ti₂, and leaves it partly filled, with Ti), which ranks 0.03 J/m² behind: electron barrier 2.97 eV, hole barrier 0.26 eV, dipole +2.30 eV and work of separation 0.24 J/m², with a bare work function of 3.89 eV for Ti₉Se₂ and Ti–Rb nearest across (its joined cell's furthest atom, of Ti, moved 0.48 Å; less sure, for charge in r²SCAN's own bands, states deep in a bare slab's gap and an unsettled relaxation)", "in the same DFT with Ti₉Se₂ ending in Ti, Ti at 0.4 Å, Ti₂ at 1.2 Å, TiSe₂ at 1.9 Å (the cut goes through a plane of Ti₂, and leaves it partly filled, with Ti), which ranks 0.06 J/m² behind: electron barrier 2.96 eV, hole barrier 0.28 eV, dipole +1.88 eV and work of separation 0.19 J/m², with a bare work function of 3.45 eV for Ti₉Se₂ and Ti–Rb nearest across (its joined cell's furthest atom, of Ti, moved 0.67 Å; less sure, for charge in r²SCAN's own bands and states deep in a bare slab's gap)"], "bonding": "shortest distance across 3.33 Å (Ti–Rb, the film's atom first); contacts within 1.17 times their covalent radii and 0.7 Å of both atoms' shortest: Ti–Rb 7.4 per nm² at 3.33–4.16 Å, Se–Rb 3.7 per nm² at 3.54–3.64 Å", "structure": {"cell_A": [[-5.923, -3.42, 0.0], [7.897, -13.678, 0.0], [0.0, 0.0, 51.2]], "symbols": "Rb S S Lu Lu S S Rb Rb S S Lu Lu S S Rb Rb S S Lu Lu S S Rb Rb S S Lu Lu S S Rb Rb S S Lu Lu S S Rb Rb S S Lu Lu S S Rb Rb S S Lu Lu S S Rb Rb S S Lu Lu S S Rb Rb S S Lu Lu S S Rb Rb S S Lu Lu S S Rb Rb S S Lu Lu S S Rb Rb S S Lu Lu S S Rb Ti Ti Ti Ti Ti Ti Ti Se Ti Se Ti Ti Ti Ti Ti Ti Ti Ti Se Ti Se Ti Ti Ti Ti Ti Ti Ti Ti Se Ti Se Ti Ti Ti Ti Ti Ti Ti Ti Se Ti Se Ti Ti Ti Ti Ti Ti Ti Ti Se Ti Se Ti Ti Ti Ti Ti Ti Ti Ti Se Ti Se Ti Ti Ti Ti Ti Ti Ti Ti Se Ti Se Ti Ti Ti Ti Ti Ti Ti Ti Se Ti Se Ti", "substrate_atoms": 96, "positions_from_the_learned_potential_A": [[1.95, -10.27, 6.77], [-0.01, -11.4, 8.85], [1.97, -7.98, 8.84], [3.96, -9.11, 10.28], [-0.02, -9.13, 10.3], [1.98, -10.25, 11.75], [3.94, -6.84, 11.75], [1.97, -7.98, 14.07], [-0.0, -11.4, 14.07], [0.0, -9.12, 16.43], [3.95, -9.12, 16.43], [-1.97, -10.26, 17.87], [1.97, -10.26, 17.87], [1.97, -7.98, 19.31], [-0.0, -11.4, 19.31], [3.95, -9.12, 21.67], [-0.0, -9.12, 21.67], [1.98, -10.27, 23.93], [-1.97, -10.26, 23.91], [-0.01, -11.41, 25.42], [1.98, -7.95, 25.38], [3.97, -9.09, 26.83], [-0.03, -9.09, 26.77], [1.91, -10.1, 28.83], [-0.02, -6.85, 6.77], [-1.98, -7.98, 8.85], [-0.0, -4.56, 8.84], [1.98, -5.69, 10.28], [-2.0, -5.71, 10.3], [0.0, -6.84, 11.75], [1.96, -3.42, 11.75], [-0.0, -4.56, 14.07], [-1.97, -7.98, 14.07], [-1.97, -5.7, 16.43], [1.97, -5.7, 16.43], [-3.95, -6.84, 17.87], [-0.0, -6.84, 17.87], [-0.0, -4.56, 19.31], [-1.97, -7.98, 19.31], [1.97, -5.7, 21.67], [-1.97, -5.7, 21.67], [-0.01, -6.83, 23.91], [1.96, -3.41, 23.93], [-2.01, -7.98, 25.41], [-0.0, -4.55, 25.42], [1.97, -5.7, 26.81], [-1.98, -5.71, 26.83], [0.02, -6.84, 28.99], [-2.0, -3.43, 6.77], [-3.96, -4.56, 8.85], [5.92, -14.82, 8.84], [0.01, -2.28, 10.28], [3.92, -15.97, 10.3], [-1.97, -3.42, 11.75], [7.89, -13.68, 11.75], [-1.97, -1.14, 14.07], [-3.95, -4.56, 14.07], [3.95, -15.96, 16.43], [0.0, -2.28, 16.43], [1.97, -17.1, 17.87], [-1.97, -3.42, 17.87], [-1.97, -1.14, 19.31], [-3.95, -4.56, 19.31], [-0.0, -2.28, 21.67], [3.95, -15.96, 21.67], [-1.99, -3.42, 23.94], [1.98, -17.09, 23.95], [-3.97, -4.58, 25.45], [-1.96, -1.14, 25.44], [-0.01, -2.3, 26.86], [-3.93, -2.31, 26.86], [-1.92, -3.57, 29.11], [3.93, -13.69, 6.77], [1.96, -14.82, 8.85], [3.95, -11.4, 8.84], [5.93, -12.53, 10.28], [1.95, -12.55, 10.3], [3.95, -13.67, 11.75], [5.91, -10.26, 11.75], [3.95, -11.4, 14.07], [1.97, -14.82, 14.07], [1.97, -12.54, 16.43], [5.92, -12.54, 16.43], [-0.0, -13.68, 17.87], [3.95, -13.68, 17.87], [3.95, -11.4, 19.31], [1.97, -14.82, 19.31], [5.92, -12.54, 21.67], [1.97, -12.54, 21.67], [3.94, -13.68, 23.96], [0.02, -13.68, 23.95], [1.97, -14.84, 25.46], [3.97, -11.39, 25.44], [5.93, -12.52, 26.86], [1.97, -12.53, 26.87], [3.99, -13.73, 28.95], [-4.29, -6.07, 44.43], [-2.87, -8.54, 43.53], [-3.87, -3.37, 43.8], [-0.15, -9.82, 43.39], [1.42, -15.95, 43.16], [-0.5, -12.62, 42.72], [-2.44, -5.85, 42.51], [1.98, -13.51, 42.26], [-5.05, -4.75, 41.95], [-1.16, -8.07, 41.7], [3.26, -15.72, 41.28], [-1.7, -10.56, 41.23], [-3.36, -7.69, 40.35], [0.88, -11.61, 40.6], [-3.11, -4.7, 40.0], [0.58, -14.51, 40.17], [-5.65, -3.71, 39.28], [-0.73, -8.81, 39.16], [2.79, -14.91, 38.75], [-1.1, -11.6, 38.59], [-2.02, -6.59, 38.43], [1.5, -12.69, 37.98], [-4.46, -5.81, 37.83], [-2.76, -8.72, 37.07], [-4.02, -3.1, 37.1], [-0.11, -9.96, 36.67], [1.19, -15.55, 36.78], [-0.47, -12.69, 36.05], [-2.47, -5.82, 35.82], [1.94, -13.42, 35.43], [-5.03, -4.8, 35.09], [-1.17, -8.04, 35.1], [3.24, -15.65, 34.58], [-1.77, -10.44, 34.35], [-3.39, -7.64, 33.79], [0.62, -11.64, 33.81], [-3.09, -4.75, 33.21], [0.64, -14.62, 33.53], [-5.69, -3.64, 32.59], [-0.57, -8.72, 32.52], [2.75, -14.84, 32.02], [-1.25, -11.37, 31.74], [-1.99, -6.65, 31.88], [1.16, -12.8, 31.52], [-1.33, -4.36, 44.43], [0.09, -6.83, 43.53], [-0.91, -1.66, 43.8], [2.82, -8.11, 43.39], [4.38, -14.24, 43.16], [2.46, -10.91, 42.72], [0.52, -4.14, 42.51], [4.94, -11.8, 42.26], [-2.09, -3.04, 41.95], [1.8, -6.36, 41.7], [6.22, -14.01, 41.28], [1.26, -8.85, 41.23], [-0.4, -5.98, 40.35], [3.84, -9.9, 40.6], [-0.15, -2.99, 40.0], [3.55, -12.8, 40.17], [-2.69, -2.0, 39.28], [2.23, -7.1, 39.16], [5.75, -13.2, 38.75], [1.86, -9.89, 38.59], [0.95, -4.88, 38.43], [4.46, -10.98, 37.98], [-1.5, -4.1, 37.83], [0.21, -7.01, 37.07], [-1.05, -1.39, 37.1], [2.91, -8.22, 36.67], [4.14, -13.83, 36.78], [2.47, -10.93, 35.93], [0.5, -4.1, 35.82], [4.88, -11.72, 35.43], [-2.06, -3.08, 35.09], [1.79, -6.34, 35.1], [6.17, -13.96, 34.58], [1.24, -8.81, 34.51], [-0.43, -5.92, 33.82], [4.01, -9.69, 33.79], [-0.11, -3.04, 33.2], [3.51, -12.73, 33.4], [-2.73, -1.93, 32.62], [2.06, -7.21, 32.51], [5.71, -13.14, 32.01], [1.99, -10.11, 32.21], [0.99, -4.95, 31.87], [4.71, -10.77, 31.47]], "relaxed_positions_A": [[1.95, -10.27, 6.77], [-0.01, -11.4, 8.85], [1.97, -7.98, 8.84], [3.96, -9.11, 10.28], [-0.02, -9.13, 10.3], [1.98, -10.25, 11.75], [3.94, -6.84, 11.75], [1.97, -7.98, 14.07], [0.0, -11.4, 14.07], [0.0, -9.12, 16.43], [3.95, -9.12, 16.43], [-1.97, -10.26, 17.87], [1.97, -10.26, 17.87], [1.97, -7.98, 19.31], [0.0, -11.4, 19.31], [3.95, -9.12, 21.67], [0.0, -9.12, 21.67], [1.99, -10.28, 24.01], [-1.96, -10.26, 23.98], [-0.0, -11.41, 25.45], [1.99, -7.95, 25.41], [3.97, -9.09, 26.86], [-0.02, -9.09, 26.8], [1.89, -10.07, 28.85], [-0.02, -6.85, 6.77], [-1.98, -7.98, 8.85], [-0.0, -4.56, 8.84], [1.98, -5.69, 10.28], [-2.0, -5.71, 10.3], [0.0, -6.84, 11.75], [1.96, -3.42, 11.75], [0.0, -4.56, 14.07], [-1.97, -7.98, 14.07], [-1.97, -5.7, 16.43], [1.97, -5.7, 16.43], [-3.95, -6.84, 17.87], [0.0, -6.84, 17.87], [0.0, -4.56, 19.31], [-1.97, -7.98, 19.31], [1.97, -5.7, 21.67], [-1.97, -5.7, 21.67], [-0.01, -6.83, 23.98], [1.96, -3.41, 23.99], [-2.01, -7.97, 25.43], [0.01, -4.55, 25.45], [1.98, -5.71, 26.84], [-1.97, -5.71, 26.86], [0.01, -6.84, 29.01], [-2.0, -3.43, 6.77], [-3.96, -4.56, 8.85], [5.92, -14.82, 8.84], [0.01, -2.28, 10.28], [3.92, -15.97, 10.3], [-1.97, -3.42, 11.75], [7.89, -13.68, 11.75], [-1.97, -1.14, 14.07], [-3.95, -4.56, 14.07], [3.95, -15.96, 16.43], [0.0, -2.28, 16.43], [1.97, -17.1, 17.87], [-1.97, -3.42, 17.87], [-1.97, -1.14, 19.31], [-3.95, -4.56, 19.31], [0.0, -2.28, 21.67], [3.95, -15.96, 21.67], [-1.99, -3.42, 24.02], [1.98, -17.09, 24.03], [-3.97, -4.58, 25.49], [-1.95, -1.15, 25.48], [-0.0, -2.3, 26.9], [-3.93, -2.31, 26.91], [-1.92, -3.55, 29.11], [3.93, -13.69, 6.77], [1.96, -14.82, 8.85], [3.95, -11.4, 8.84], [5.93, -12.53, 10.28], [1.95, -12.55, 10.3], [3.95, -13.67, 11.75], [5.91, -10.26, 11.75], [3.95, -11.4, 14.07], [1.97, -14.82, 14.07], [1.97, -12.54, 16.43], [5.92, -12.54, 16.43], [0.0, -13.68, 17.87], [3.95, -13.68, 17.87], [3.95, -11.4, 19.31], [1.97, -14.82, 19.31], [5.92, -12.54, 21.67], [1.97, -12.54, 21.67], [3.95, -13.68, 24.05], [0.03, -13.69, 24.03], [1.98, -14.84, 25.51], [3.98, -11.4, 25.48], [5.94, -12.53, 26.92], [1.98, -12.53, 26.94], [4.03, -13.76, 28.98], [-4.29, -6.09, 44.54], [-2.87, -8.55, 43.64], [-3.88, -3.38, 43.9], [-0.15, -9.84, 43.5], [1.42, -15.97, 43.27], [-0.51, -12.64, 42.82], [-2.45, -5.87, 42.62], [1.98, -13.52, 42.37], [-5.06, -4.77, 42.06], [-1.17, -8.09, 41.8], [3.25, -15.74, 41.38], [-1.7, -10.58, 41.34], [-3.36, -7.7, 40.45], [0.88, -11.62, 40.7], [-3.11, -4.72, 40.11], [0.58, -14.53, 40.28], [-5.66, -3.72, 39.38], [-0.74, -8.83, 39.27], [2.78, -14.92, 38.86], [-1.1, -11.62, 38.7], [-2.02, -6.6, 38.54], [1.49, -12.7, 38.09], [-4.46, -5.83, 37.93], [-2.76, -8.73, 37.18], [-4.02, -3.12, 37.21], [-0.11, -9.97, 36.78], [1.2, -15.6, 36.82], [-0.49, -12.67, 36.14], [-2.5, -5.79, 35.92], [1.93, -13.44, 35.5], [-5.07, -4.74, 35.19], [-1.2, -8.03, 35.19], [3.21, -15.66, 34.66], [-1.76, -10.48, 34.45], [-3.42, -7.59, 33.88], [0.77, -11.56, 33.9], [-3.06, -4.75, 33.36], [0.55, -14.48, 33.51], [-5.67, -3.69, 32.68], [-0.6, -8.74, 32.61], [2.74, -14.86, 32.09], [-1.15, -11.55, 31.99], [-1.99, -6.67, 31.96], [1.3, -12.72, 31.53], [-1.33, -4.38, 44.54], [0.09, -6.84, 43.64], [-0.92, -1.67, 43.9], [2.81, -8.13, 43.5], [4.38, -14.26, 43.27], [2.45, -10.93, 42.82], [0.52, -4.16, 42.62], [4.94, -11.81, 42.37], [-2.09, -3.06, 42.06], [1.8, -6.38, 41.8], [6.21, -14.03, 41.38], [1.26, -8.87, 41.34], [-0.4, -5.99, 40.45], [3.84, -9.91, 40.7], [-0.15, -3.01, 40.11], [3.54, -12.82, 40.28], [-2.69, -2.01, 39.38], [2.23, -7.12, 39.27], [5.75, -13.21, 38.86], [1.86, -9.91, 38.7], [0.94, -4.89, 38.54], [4.45, -10.99, 38.09], [-1.5, -4.12, 37.93], [0.2, -7.02, 37.18], [-1.06, -1.41, 37.21], [2.9, -8.23, 36.78], [4.16, -13.88, 36.82], [2.46, -10.96, 36.11], [0.47, -4.07, 35.92], [4.88, -11.74, 35.5], [-2.11, -3.02, 35.24], [1.77, -6.32, 35.19], [6.17, -13.95, 34.66], [1.23, -8.81, 34.59], [-0.46, -5.88, 33.89], [3.84, -9.79, 33.9], [-0.15, -3.06, 33.37], [3.47, -12.69, 33.44], [-2.73, -1.96, 32.75], [2.07, -7.18, 32.61], [5.71, -13.15, 32.08], [1.92, -9.99, 32.18], [0.98, -4.95, 31.96], [4.59, -10.82, 31.53]], "largest_force_eV_per_A": 0.091}, "notes_on_the_results": {"warnings": ["Alone, the slab of RbLuS₂ has states deep in its gap, as a face that isn't fully reconstructed does. Its bare levels, the dipole and the work may therefore be far from a real surface's, and so may the line-up where the crystals hardly bond.", "The Fermi level has reached r²SCAN's own valence band, whose carriers hold it back, so the barriers are less sure. The edges are read just behind the relaxed atoms.", "Relaxation hadn't settled in the joined cell (0.09 eV/Å)."]}, "run_times": ["structure search with the learned potential PET-MAD and D3 (184 atoms): 352 s on 16 vCPUs (AMD EPYC).", "r²SCAN+rVV10 potentials and edges of a bulk crystal in our DFT code (4 atoms): 9 s on 16 vCPUs (AMD EPYC).", "HSE06 band edges of a bulk crystal in our DFT code (4 atoms): 22 s on 16 vCPUs (AMD EPYC).", "r²SCAN+rVV10 relaxation of a slab in our DFT code, 9 runs (96 to 184 atoms): 349 to 22,634 s each on 16 vCPUs (Intel Xeon).", "r²SCAN+rVV10 single point of a slab in our DFT code, 3 runs (184 atoms): 2,052 to 3,409 s each on 60 vCPUs (AMD EPYC, Intel Xeon).", "r²SCAN+rVV10 single point of a slab in our DFT code (96 atoms): 428 s on 16 vCPUs (Intel Xeon).", "r²SCAN+rVV10 relaxation of a slab in our DFT code, 3 runs (88 atoms): 345 to 583 s each on 16 vCPUs (Intel Xeon).", "r²SCAN+rVV10 single point of a slab in our DFT code, 3 runs (88 atoms): 186 to 362 s each on 16 vCPUs (Intel Xeon)."]}